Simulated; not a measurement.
{"material": "P2₁/c Ba₃As₁₄(011) on P6₃mc CdS(10-10)", "family": "junctions of semiconductors and insulators", "design": {"substrate": "CdS", "film": "Ba3As14", "fit": 1}, "method": "One abrupt interface between two stoichiometric slabs in vacuum, at 0 K, with the film strained to the substrate. Indices are on the axes of each space group's standard setting. Each crystal was relaxed beforehand in r²SCAN+rVV10 in VASP. The learned potential PET-MAD ranked its faces and endings, and with D3 chose the arrangement, and but for magnetic metals and some other magnets set the film's thinning and inner displacements and each slab's far face, which DFT holds as they are. r²SCAN+rVV10 in our DFT code (PAW, 480 eV, dipole correction) relaxed up to 6 Å on each side of the interface, and the same atoms of each slab alone, for up to three pairs of endings. The values are those of the pair with the highest work of separation less the cost of its two cuts, which is the potential's less what the bare slabs gain in DFT. Band edges are those of the unstrained bulk crystals in HSE06, plus any spin–orbit shift from r²SCAN in VASP, lined up by the atoms' potentials in each slab's middle, and followed to the interface along any field there.", "check_against_measurements": {"summary": "The valence offsets were compared with published measurements on 103 pairs, whatever face was measured, and the conduction offsets on 40, many of them derived from measured gaps. They were 0.91 and 0.93 eV off (root mean square). Half of the valence offsets were within 0.38 eV, but 19 missed by over 1 eV, and the worst by 3.9 eV. Sorted afterwards, those with a face that is said to be made neutral by a partly filled plane, or with a warning of a field, did no better than predicting no change, and those with a gap of over 6 eV were about 1.2 eV off. The work and the dipole are unchecked. About a fifth of the library was added after this comparison: most of its magnets, ordered alloys and semimetals, every crystal of over 24 atoms, and those with Pr, Nd or a noble gas.", "properties": {"valence offset": {"bar": "missed, with a mean error in a change of 0.92 eV, against a bar of 0.35 and 1.76 for predicting no change", "least_change_taken_as_resolved": "0.95 eV"}, "conduction offset": {"bar": "missed, with a mean error in a change of 0.70 eV, against a bar of 0.35 and 1.42 for predicting no change", "least_change_taken_as_resolved": "0.95 eV"}}}, "warnings": ["Only those faces of Ba₃As₁₄ that have small cells were tried, so it may have one of lower energy.", "Nothing tests how far the two crystals would react in time, or whether this interface could be grown. Other faces, endings or oxygen contents can give very different values."], "caution": "Some of these results are doubtful; see the notes after them.", "substrate": {"formula": "CdS", "space_group": "P6_3mc", "lattice_lengths_A": [4.149, 4.149, 6.761], "face": "(10-10)", "cells_in_the_ending": 1, "outer_planes_before_relaxing": "CdS, CdS at 1.2 Å", "on_the_relaxed_bare_face": "each element's outermost atom lies at a depth of 0.0 Å for S and 0.8 Å for Cd", "hse06_gap_eV": 2.19, "r2scan_rvv10_gap_without_spin_orbit_coupling_eV": 1.59, "spin_orbit_coupling_included": true, "bare_ionisation_energy_eV": 6.74, "bare_electron_affinity_eV": 4.55}, "film": {"formula": "Ba3As14", "space_group": "P2_1/c", "lattice_lengths_A": [6.878, 13.681, 12.175], "face": "(011)", "cells_in_the_ending": 1, "outer_planes_before_relaxing": "As, BaAs at 1.3 Å, As at 1.7 Å, As at 2.1 Å (the cut goes through a plane of As₃, and leaves it partly filled, with As)", "on_the_relaxed_bare_face": "each element's outermost atom lies at a depth of 0.0 Å for As and 1.7 Å for Ba", "note": "The lattice lengths are the unstrained crystal's, and the bare levels the strained film's.", "hse06_gap_eV": 1.76, "r2scan_rvv10_gap_without_spin_orbit_coupling_eV": 1.4, "spin_orbit_coupling_included": true, "bare_ionisation_energy_eV": 5.03, "bare_electron_affinity_eV": 3.27}, "fit": "1 cell of Ba₃As₁₄(011) on 4 of CdS(10-10), with [100] along [0001], in 112.2 Å² and 198 atoms; the film is strained by −1.7% and −2.3% in the plane and +1.9% along its normal", "values": {"valence_offset_eV": 1.38, "conduction_offset_eV": 0.95, "work_of_separation_J_per_m2": 0.35, "shortest_distance_across_A": 2.58, "interface_dipole_eV": -0.33, "alignment": "staggered (type II), with the lower conduction edge in CdS and the higher valence edge in Ba₃As₁₄"}, "standard_errors": {}, "definitions": {"valence_offset_eV": "The film's valence edge less the substrate's.", "conduction_offset_eV": "The film's conduction edge less the substrate's.", "work_of_separation_J_per_m2": "The energy to part the interface into two relaxed slabs, with the film still strained.", "shortest_distance_across_A": "The shortest distance between an atom of the substrate and one of the film.", "interface_dipole_eV": "How far joining raises the film's levels against the substrate's, from where a common vacuum level puts them."}, "search": ["the learned potential PET-MAD, with D3's dispersion, relaxed 32 placings, and has a work of separation of 0.36 J/m² for this one", "CdS ends, before relaxing and in one cell of its face, in CdS, CdS at 1.2 Å", "Ba₃As₁₄ ends, before relaxing and in one cell of its face, in As, BaAs at 1.3 Å, As at 1.7 Å, As at 2.1 Å (the cut goes through a plane of As₃, and leaves it partly filled, with As)"], "other_endings": [], "bonding": "shortest distance across 2.58 Å (As–Cd, the film's atom first); contacts within 1.17 times their covalent radii and 0.7 Å of both atoms' shortest: As–Cd 0.9 per nm² at 2.58 Å, Ba–S 1.8 per nm² at 3.30–3.65 Å", "structure": {"cell_A": [[0.0, 6.761, 0.0], [-16.597, 0.0, 0.0], [0.0, 0.0, 61.44]], "symbols": "Cd S Cd S Cd S Cd S Cd S Cd S Cd S Cd S Cd S Cd S Cd S Cd S Cd S Cd S Cd S Cd S Cd S Cd S Cd S Cd S Cd S Cd S Cd S Cd S Cd S Cd S Cd S Cd S Cd S Cd S Cd S Cd S Cd S Cd S Cd S Cd S Cd S Cd S Cd S Cd S Cd S Cd S Cd S Cd S Cd S Cd S Cd S Cd S As As Ba As As As As As As Ba As As As As As As Ba Ba As As As As As As Ba As As As As As As As Ba As As Ba As As As As As As As Ba As As As As As As Ba Ba As As As As As As Ba As As As As As As As Ba As As Ba As As As As As As As Ba As As As As As As Ba Ba As As As As As As Ba As As As As As As Ba As As", "substrate_atoms": 96, "positions_from_the_learned_potential_A": [[-10.37, 6.3, 7.54], [-10.37, 4.02, 6.79], [-12.45, 3.36, 8.03], [-12.45, 0.77, 8.18], [-8.3, 6.71, 10.59], [-8.3, 4.18, 10.49], [-10.37, 3.38, 11.72], [-10.37, 0.84, 11.72], [-10.37, 0.0, 14.11], [-10.37, 4.22, 14.11], [-12.45, 3.38, 15.31], [-12.45, 0.84, 15.31], [-8.3, 0.0, 17.71], [-8.3, 4.22, 17.71], [-10.37, 3.38, 18.91], [-10.37, 0.84, 18.91], [-10.37, 0.0, 21.3], [-10.37, 4.22, 21.3], [-12.44, 3.3, 22.39], [-12.45, 0.78, 22.56], [-8.26, 6.71, 24.83], [-8.29, 4.15, 24.77], [-10.52, 3.22, 25.79], [-10.26, 0.78, 26.09], [-6.22, 6.3, 7.54], [-6.22, 4.02, 6.79], [-8.3, 3.36, 8.03], [-8.3, 0.77, 8.18], [-4.15, 6.71, 10.59], [-4.15, 4.18, 10.49], [-6.22, 3.38, 11.72], [-6.22, 0.84, 11.72], [-6.22, 0.0, 14.11], [-6.22, 4.22, 14.11], [-8.3, 3.38, 15.31], [-8.3, 0.84, 15.31], [-4.15, 0.0, 17.71], [-4.15, 4.22, 17.71], [-6.22, 3.38, 18.91], [-6.22, 0.84, 18.91], [-6.22, 0.0, 21.3], [-6.22, 4.22, 21.3], [-8.31, 3.34, 22.39], [-8.29, 0.82, 22.46], [-4.11, 6.72, 25.02], [-4.16, 4.15, 24.88], [-6.26, 2.97, 25.48], [-6.25, 0.66, 26.27], [-2.07, 6.3, 7.54], [-2.07, 4.02, 6.79], [-4.15, 3.36, 8.03], [-4.15, 0.77, 8.18], [-16.6, 6.71, 10.59], [-16.6, 4.18, 10.49], [-2.07, 3.38, 11.72], [-2.07, 0.84, 11.72], [-2.07, 0.0, 14.11], [-2.07, 4.22, 14.11], [-4.15, 3.38, 15.31], [-4.15, 0.84, 15.31], [-0.0, 0.0, 17.71], [-0.0, 4.22, 17.71], [-2.07, 3.38, 18.91], [-2.07, 0.84, 18.91], [-2.07, 0.0, 21.3], [-2.07, 4.22, 21.3], [-4.15, 3.34, 22.42], [-4.15, 0.79, 22.57], [-16.6, 6.76, 25.04], [-0.03, 4.17, 24.88], [-2.08, 2.93, 25.52], [-2.08, 0.65, 26.32], [-14.52, 6.3, 7.54], [-14.52, 4.02, 6.79], [-16.6, 3.36, 8.03], [-16.6, 0.77, 8.18], [-12.45, 6.71, 10.59], [-12.45, 4.18, 10.49], [-14.52, 3.38, 11.72], [-14.52, 0.84, 11.72], [-14.52, 0.0, 14.11], [-14.52, 4.22, 14.11], [-16.6, 3.38, 15.31], [-16.6, 0.84, 15.31], [-12.45, 0.0, 17.71], [-12.45, 4.22, 17.71], [-14.52, 3.38, 18.91], [-14.52, 0.84, 18.91], [-14.52, 0.0, 21.3], [-14.52, 4.22, 21.3], [-16.59, 3.34, 22.44], [-0.0, 0.8, 22.57], [-12.47, 0.03, 25.05], [-12.57, 4.22, 24.76], [-14.54, 2.97, 25.57], [-14.55, 0.68, 26.35], [-0.48, 6.6, 54.65], [-15.59, 5.0, 53.81], [-2.39, 4.4, 52.96], [-0.48, 1.38, 52.8], [-14.71, 1.68, 52.33], [-5.87, 2.88, 51.96], [-14.03, 6.18, 52.3], [-5.37, 5.15, 51.49], [-3.97, 1.58, 51.05], [-12.45, 3.49, 50.81], [-1.07, 6.63, 50.95], [-15.98, 4.98, 51.28], [-10.07, 0.98, 50.61], [-2.6, 3.18, 49.94], [-6.14, 1.79, 49.77], [-4.21, 4.86, 49.34], [-7.78, 5.72, 49.24], [-16.15, 2.27, 49.23], [-11.54, 6.39, 49.23], [-9.45, 2.59, 48.97], [-13.07, 1.31, 48.46], [-5.71, 3.4, 48.06], [-16.07, 6.03, 47.57], [-14.28, 4.47, 47.54], [-3.42, 1.0, 47.49], [-11.52, 2.89, 47.51], [-10.36, 6.03, 47.12], [-1.47, 4.89, 46.7], [-9.61, 1.51, 46.7], [-6.23, 6.46, 46.35], [-0.81, 2.66, 46.13], [-15.06, 3.07, 45.7], [-13.14, 0.14, 45.41], [-4.79, 4.93, 45.2], [-0.13, 6.3, 45.13], [-8.36, 4.32, 44.92], [-6.44, 1.4, 44.63], [-4.09, 1.79, 44.2], [-15.28, 4.77, 43.98], [-11.88, 2.94, 43.63], [-3.43, 6.33, 43.63], [-11.14, 5.18, 43.21], [-9.98, 1.58, 42.8], [-1.48, 3.44, 42.83], [-7.22, 6.76, 42.79], [-5.44, 5.19, 42.76], [-15.8, 1.04, 42.33], [-8.48, 3.16, 41.78], [-12.06, 1.83, 41.41], [-10.03, 4.85, 41.06], [-13.66, 5.63, 41.03], [-5.36, 2.24, 41.04], [-0.7, 6.4, 41.0], [-15.27, 2.65, 40.64], [-2.24, 1.33, 40.27], [-11.52, 3.45, 39.73], [-5.3, 6.05, 39.3], [-3.52, 4.49, 39.27], [-9.25, 1.02, 39.22], [-0.75, 2.91, 39.24], [-16.19, 6.05, 38.85], [-7.3, 4.91, 38.43], [-15.44, 1.53, 38.44], [-12.06, 6.48, 38.08], [-6.64, 2.68, 37.86], [-4.29, 3.09, 37.43], [-2.37, 0.16, 37.15], [-10.62, 4.95, 36.93], [-5.96, 6.32, 36.87], [-14.19, 4.34, 36.65], [-12.27, 1.42, 36.36], [-9.92, 1.81, 35.94], [-4.51, 4.79, 35.72], [-1.11, 2.96, 35.36], [-9.26, 6.35, 35.36], [-0.37, 5.2, 34.95], [-15.81, 1.6, 34.54], [-7.31, 3.46, 34.57], [-13.05, 0.02, 34.52], [-11.27, 5.21, 34.49], [-4.98, 1.09, 34.01], [-14.26, 3.15, 33.58], [-1.27, 1.9, 33.08], [-15.78, 4.86, 32.84], [-2.93, 5.56, 32.8], [-11.15, 2.18, 32.87], [-6.46, 6.4, 32.7], [-4.53, 2.7, 32.31], [-8.06, 1.3, 32.06], [-0.65, 3.51, 31.44], [-11.34, 6.12, 31.04], [-9.53, 4.6, 31.33], [-14.9, 0.99, 31.14], [-6.67, 2.93, 31.01], [-5.28, 6.11, 30.57], [-13.25, 4.87, 30.04], [-4.74, 1.62, 30.1], [-12.49, 2.64, 29.74], [-10.12, 3.04, 29.55], [-8.11, 0.28, 28.89], [-11.79, 6.22, 28.58], [-10.07, 4.71, 27.87]], "relaxed_positions_A": [[-10.37, 6.3, 7.54], [-10.37, 4.02, 6.79], [-12.45, 3.36, 8.03], [-12.45, 0.77, 8.18], [-8.3, 6.71, 10.59], [-8.3, 4.18, 10.49], [-10.37, 3.38, 11.72], [-10.37, 0.84, 11.72], [-10.37, 0.0, 14.11], [-10.37, 4.22, 14.11], [-12.45, 3.38, 15.31], [-12.45, 0.84, 15.31], [-8.3, 0.0, 17.71], [-8.3, 4.22, 17.71], [-10.37, 3.38, 18.91], [-10.37, 0.84, 18.91], [-10.37, 0.0, 21.3], [-10.37, 4.22, 21.3], [-12.44, 3.3, 22.4], [-12.45, 0.78, 22.54], [-8.26, 6.71, 24.85], [-8.29, 4.16, 24.77], [-10.54, 3.24, 25.82], [-10.28, 0.79, 26.07], [-6.22, 6.3, 7.54], [-6.22, 4.02, 6.79], [-8.3, 3.36, 8.03], [-8.3, 0.77, 8.18], [-4.15, 6.71, 10.59], [-4.15, 4.18, 10.49], [-6.22, 3.38, 11.72], [-6.22, 0.84, 11.72], [-6.22, 0.0, 14.11], [-6.22, 4.22, 14.11], [-8.3, 3.38, 15.31], [-8.3, 0.84, 15.31], [-4.15, 0.0, 17.71], [-4.15, 4.22, 17.71], [-6.22, 3.38, 18.91], [-6.22, 0.84, 18.91], [-6.22, 0.0, 21.3], [-6.22, 4.22, 21.3], [-8.31, 3.34, 22.41], [-8.28, 0.82, 22.46], [-4.12, 6.73, 25.04], [-4.16, 4.15, 24.89], [-6.27, 2.98, 25.51], [-6.26, 0.66, 26.28], [-2.07, 6.3, 7.54], [-2.07, 4.02, 6.79], [-4.15, 3.36, 8.03], [-4.15, 0.77, 8.18], [-16.6, 6.71, 10.59], [-16.6, 4.18, 10.49], [-2.07, 3.38, 11.72], [-2.07, 0.84, 11.72], [-2.07, 0.0, 14.11], [-2.07, 4.22, 14.11], [-4.15, 3.38, 15.31], [-4.15, 0.84, 15.31], [0.0, 0.0, 17.71], [0.0, 4.22, 17.71], [-2.07, 3.38, 18.91], [-2.07, 0.84, 18.91], [-2.07, 0.0, 21.3], [-2.07, 4.22, 21.3], [-4.15, 3.34, 22.44], [-4.15, 0.79, 22.58], [-16.6, 6.76, 25.01], [-0.03, 4.17, 24.9], [-2.09, 2.94, 25.57], [-2.07, 0.64, 26.32], [-14.52, 6.3, 7.54], [-14.52, 4.02, 6.79], [-16.6, 3.36, 8.03], [-16.6, 0.77, 8.18], [-12.45, 6.71, 10.59], [-12.45, 4.18, 10.49], [-14.52, 3.38, 11.72], [-14.52, 0.84, 11.72], [-14.52, 0.0, 14.11], [-14.52, 4.22, 14.11], [-16.6, 3.38, 15.31], [-16.6, 0.84, 15.31], [-12.45, 0.0, 17.71], [-12.45, 4.22, 17.71], [-14.52, 3.38, 18.91], [-14.52, 0.84, 18.91], [-14.52, 0.0, 21.3], [-14.52, 4.22, 21.3], [-16.59, 3.35, 22.46], [-0.0, 0.8, 22.55], [-12.46, 0.03, 25.04], [-12.58, 4.23, 24.74], [-14.53, 2.98, 25.61], [-14.55, 0.67, 26.33], [-0.49, 6.65, 54.66], [-15.6, 5.05, 53.82], [-2.4, 4.45, 52.97], [-0.48, 1.43, 52.81], [-14.72, 1.73, 52.34], [-5.88, 2.93, 51.97], [-14.04, 6.23, 52.31], [-5.37, 5.2, 51.5], [-3.97, 1.63, 51.06], [-12.45, 3.53, 50.82], [-1.08, 6.68, 50.96], [-15.98, 5.03, 51.29], [-10.08, 1.03, 50.62], [-2.6, 3.23, 49.95], [-6.15, 1.84, 49.78], [-4.22, 4.91, 49.35], [-7.79, 5.76, 49.25], [-16.15, 2.32, 49.24], [-11.54, 6.44, 49.24], [-9.46, 2.64, 48.98], [-13.07, 1.36, 48.47], [-5.72, 3.45, 48.07], [-16.08, 6.08, 47.58], [-14.29, 4.52, 47.55], [-3.43, 1.05, 47.5], [-11.53, 2.94, 47.52], [-10.37, 6.08, 47.13], [-1.48, 4.94, 46.71], [-9.62, 1.56, 46.71], [-6.24, 6.51, 46.36], [-0.82, 2.71, 46.14], [-15.06, 3.12, 45.71], [-13.15, 0.19, 45.42], [-4.8, 4.98, 45.21], [-0.13, 6.35, 45.14], [-8.37, 4.37, 44.93], [-6.45, 1.44, 44.64], [-4.09, 1.84, 44.21], [-15.28, 4.82, 43.99], [-11.89, 2.99, 43.64], [-3.44, 6.38, 43.64], [-11.14, 5.23, 43.22], [-9.99, 1.63, 42.81], [-1.48, 3.49, 42.84], [-7.23, 6.81, 42.8], [-5.44, 5.24, 42.77], [-15.8, 1.09, 42.34], [-8.49, 3.21, 41.79], [-12.06, 1.88, 41.42], [-10.03, 4.9, 41.07], [-13.67, 5.68, 41.04], [-5.37, 2.29, 41.05], [-0.71, 6.45, 41.02], [-15.28, 2.7, 40.65], [-2.25, 1.38, 40.28], [-11.53, 3.5, 39.74], [-5.31, 6.1, 39.31], [-3.52, 4.54, 39.28], [-9.26, 1.07, 39.23], [-0.76, 2.96, 39.26], [-16.2, 6.1, 38.86], [-7.31, 4.96, 38.44], [-15.45, 1.58, 38.45], [-12.07, 6.53, 38.09], [-6.65, 2.73, 37.87], [-4.29, 3.14, 37.44], [-2.38, 0.21, 37.16], [-10.63, 5.0, 36.94], [-5.96, 6.37, 36.88], [-14.2, 4.39, 36.66], [-12.28, 1.47, 36.37], [-9.92, 1.86, 35.95], [-4.52, 4.84, 35.73], [-1.12, 3.01, 35.37], [-9.27, 6.4, 35.37], [-0.38, 5.25, 34.96], [-15.82, 1.65, 34.55], [-7.31, 3.51, 34.58], [-13.06, 0.07, 34.53], [-11.27, 5.26, 34.5], [-4.99, 1.1, 34.04], [-14.24, 3.18, 33.61], [-1.27, 1.97, 33.08], [-15.76, 4.9, 32.87], [-2.94, 5.58, 32.81], [-11.15, 2.25, 32.84], [-6.47, 6.41, 32.73], [-4.49, 2.66, 32.3], [-8.06, 1.34, 32.09], [-0.61, 3.57, 31.45], [-11.33, 6.09, 31.09], [-9.45, 4.62, 31.3], [-14.9, 0.99, 31.21], [-6.63, 2.93, 31.01], [-5.33, 6.06, 30.6], [-13.22, 4.86, 30.11], [-4.7, 1.56, 30.11], [-12.49, 2.63, 29.69], [-10.11, 3.05, 29.54], [-8.13, 0.29, 28.97], [-11.81, 6.23, 28.61], [-10.08, 4.74, 27.87]], "largest_force_eV_per_A": 0.028}, "notes_on_the_results": {"warnings": ["Ba₃As₁₄'s bare levels, and so the dipole, are those of its partly filled plane, and may be far from a real surface's. So may the line-up, where the crystals hardly bond."]}, "run_times": ["structure search with the learned potential PET-MAD and D3 (198 atoms): 380 s on 16 vCPUs (AMD EPYC).", "r²SCAN+rVV10 potentials and edges of a bulk crystal in our DFT code, 2 runs (4 to 34 atoms): 5 to 16 s each on 16 vCPUs (AMD EPYC, Intel Xeon).", "HSE06 band edges of a bulk crystal in our DFT code (4 atoms): 23 s on 16 vCPUs (Intel Xeon).", "HSE06 band edges of a bulk crystal in our DFT code (34 atoms): 66 s on 60 vCPUs (Intel Xeon).", "r²SCAN+rVV10 relaxation of a slab in our DFT code, 3 runs (96 to 198 atoms): 99 to 2,034 s each on 16 vCPUs (AMD EPYC).", "r²SCAN+rVV10 single point of a slab in our DFT code, 3 runs (96 to 198 atoms): 116 to 855 s each on 16 vCPUs (AMD EPYC, Intel Xeon)."]}